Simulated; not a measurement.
{"formula": "(NH4)2ZnF4", "space_group": "P2_1/c", "property": "Bader charges", "method": {"name": "r²SCAN+rVV10, with Bader's analysis of the density", "program": "our DFT code", "known_error": "In our tests on over 100 crystals, our DFT code's and VASP's mean charges of an element differed by 0.01 e in the median, and by about 0.3 e at most, in perchlorates, where our DFT code's match a calculation with all the electrons."}, "notes": ["A Bader charge is not an oxidation state: in a salt it's usually smaller, and in an alloy it also counts how the atoms share the space.", "Our own script averages the atoms' charges, and gives any maximum of the density on a bond between two like atoms of a non-metal or metalloid to those atoms.", "The remaining notes are on the crystal's structure and ground state.", "The gap in r²SCAN+rVV10 is typically 20 to 30% too narrow, by our tests."], "values": {"mean_charges_e": {"N": -1.2, "H": 0.51, "Zn": 1.51, "F": -0.8}, "mean_basin_volumes_Å3": {"N": 14.9, "H": 2.3, "Zn": 8.4, "F": 14.0}}, "structure": {"cell": {"a": 7.232, "b": 5.786, "c": 5.73, "beta": 108.91}, "sites": [["N", "4e", 0.3086, 0.0057, 0.6277], ["H", "4e", 0.2054, 0.5885, 0.1764], ["H", "4e", 0.2933, 0.5258, 0.9457], ["H", "4e", 0.2843, 0.1802, 0.6421], ["H", "4e", 0.4487, 0.531, 0.2388], ["Zn", "2a", 0, 0, 0], ["F", "4e", 0.0169, 0.7319, 0.2389], ["F", "4e", 0.294, 0.0204, 0.1342]], "relaxed_in": "r²SCAN+rVV10", "starting_structure": "a guess, made by putting other elements into another crystal's structure, and relaxing or resizing it with learned potentials"}, "ground_state": {"method": "r²SCAN+rVV10", "program": "our DFT code", "energy_above_hull_meV_per_atom": 0, "magnetic_order": "none"}, "run_times": {"this_property": ["Our DFT code, r²SCAN+rVV10 single point with Bader charges (30 atoms, 160 k-points): 12 s on 16 vCPUs (Intel Xeon)."]}}